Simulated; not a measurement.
{"property": "energy of a planar fault", "host": "TiAl", "host_structure": "L1₀", "fault": "coherent twin boundary on (1 1 1)", "condition": "−2% of biaxial strain", "series": ["The coherent twin boundary on (1 1 1) in L1₀ TiAl, by biaxial strain"], "definition": "The energy is the excess over the perfect crystal, for each unit of the fault's area. The crystal is mirrored across the boundary. The strain lies in the fault's plane, and the crystal is free along the normal.", "method": "r²SCAN, with plane waves and PAW, in a periodic cell of 32 atoms with no vacuum, and two boundaries in its 37 Å. Its structure was searched for in the unstrained neutral crystal. The learned potential PET-MAD relaxed 4 shaken starts, and 4 in cells doubled in the plane. r²SCAN relaxed the ideal structure, the potential's lowest and a shake of the best, with the atoms and the cell's third vector free. No atom was added or removed. The best was then shaken and relaxed again with the biaxial strain, so a quite different form that this favours would be missed. The plane waves faded out smoothly about a cutoff of 360 eV, with Gaussian smearing of 0.2 eV, and energies are taken to zero width. It was relaxed on 15×9×1 k-points, and its energy is on 29×17×2. The DFT code's search for lower electronic states ran on each final structure, on the coarser mesh, and included magnetic ones. PBEsol, RPBE and LDA repeated it as single points on r²SCAN's structures, at 330, 330 and 330 eV. The structures were scaled by 0.994 for PBEsol, 1.012 for RPBE and 0.984 for LDA, which brings the pure host to that functional's own volume. There is no spin–orbit coupling, and no vibration or temperature. Neighbours are listed out to 3.43 Å, or to 1.22 times the nearest one's distance if that is more.", "known_errors": "Boundaries of this sort haven't been checked against measurements. Cells half as long again moved 14 faults' energies by 1.2 mJ/m² (0.5%) on average, and at most by 9 (2.5%). A search with about three times the starts changed none of 19 boundaries drawn at random. A metal's expansion is an estimate, corrected by the finer mesh's stress and a guessed stiffness, and can differ by 0.05 Å from its relaxed structure's. The effect of strain or of carriers hasn't been checked against measurements.", "fault_energy_mJ_per_m2": {"r2SCAN": 98.4, "PBEsol": 82.3, "RPBE": 84.3, "LDA": 83.3}, "agreement": "The methods agree on the sign. They span 16.1, or 18% of their mean size.", "at_the_fault_r2SCAN": {"energy_for_each_cell_of_the_plane_meV": 81.9, "area_of_that_cell_ang2": 13.34, "on_the_coarser_mesh_mJ_per_m2": 94.6, "expansion_along_the_normal_ang": -0.01, "nearest_inequivalent_atoms": [{"element": "Al", "height_ang": -4.67, "neighbours_ang": "2 Al at 2.756, 4 Ti at 2.786, 1 Al at 2.805, 2 Ti at 2.825, 2 Ti at 2.832, 1 Al at 2.838", "bader_charge_e": -0.76}, {"element": "Ti", "height_ang": -4.65, "neighbours_ang": "2 Ti at 2.756, 4 Al at 2.786, 1 Ti at 2.798, 1 Ti at 2.820, 4 Al at 2.839", "bader_charge_e": 0.75}, {"element": "Ti", "height_ang": -2.35, "neighbours_ang": "2 Ti at 2.756, 4 Al at 2.786, 1 Ti at 2.798, 1 Ti at 2.816, 2 Al at 2.825, 2 Al at 2.849", "bader_charge_e": 0.73}, {"element": "Al", "height_ang": -2.31, "neighbours_ang": "2 Al at 2.756, 4 Ti at 2.786, 1 Al at 2.798, 2 Ti at 2.828, 1 Al at 2.838, 2 Ti at 2.838", "bader_charge_e": -0.69}, {"element": "Ti", "height_ang": 0.0, "neighbours_ang": "2 Ti at 2.756, 2 Al at 2.771, 2 Al at 2.800, 2 Ti at 2.816, 4 Al at 2.828", "bader_charge_e": 0.75}, {"element": "Al", "height_ang": 0.0, "neighbours_ang": "2 Al at 2.756, 2 Ti at 2.771, 2 Al at 2.798, 2 Ti at 2.800, 4 Ti at 2.849", "bader_charge_e": -0.82}]}, "perfect_crystal_r2SCAN": {"space_group": "P4/mmm (123)", "unstrained_cell_to_which_the_indices_refer": {"a_ang": 3.977, "b_ang": 3.977, "c_ang": 4.062, "alpha": 90.0, "beta": 90.0, "gamma": 90.0}, "bulk_modulus_at_fixed_shape_and_sites_GPa": 121, "stress_xx_yy_zz_GPa_tension_positive": [-5.9, -6.9, 0.0], "atoms": [{"element": "Ti", "neighbours_ang": "2 Ti at 2.756, 4 Al at 2.786, 2 Ti at 2.820, 4 Al at 2.833", "bader_charge_e": 0.75}, {"element": "Al", "neighbours_ang": "2 Al at 2.756, 4 Ti at 2.786, 2 Al at 2.820, 4 Ti at 2.833", "bader_charge_e": -0.75}]}, "structure_r2SCAN": {"space_group": "Pmma (51)", "cell_ang": [[2.756, 0.0, 0.0], [0.0, 4.842, 0.0], [0.0, 0.0, 37.274]], "atoms_ang": ["Al 1.377 4.262 0.027", "Ti -0.001 1.841 0.027", "Al 1.377 1.007 2.359", "Ti -0.001 3.431 2.354", "Al 1.377 2.584 4.679", "Ti -0.001 0.162 4.694", "Al 1.377 4.171 7.032", "Ti -0.001 1.749 6.999", "Ti -0.001 3.306 9.345", "Al 1.377 0.902 9.345", "Ti -0.001 1.749 11.691", "Al 1.377 4.171 11.658", "Ti -0.001 0.162 13.996", "Al 1.377 2.584 14.011", "Ti -0.001 3.431 16.336", "Al 1.377 1.007 16.331", "Ti -0.001 1.841 18.664", "Al 1.377 4.262 18.664", "Ti -0.001 0.251 20.991", "Al 1.377 2.675 20.996", "Ti -0.001 3.520 23.331", "Al 1.377 1.098 23.316", "Ti -0.001 1.933 25.636", "Al 1.377 4.353 25.669", "Ti -0.001 0.376 27.982", "Al 1.377 2.780 27.982", "Al 1.377 4.353 30.295", "Ti -0.001 1.933 30.328", "Al 1.377 1.098 32.648", "Ti -0.001 3.520 32.633", "Al 1.377 2.675 34.968", "Ti -0.001 0.251 34.973"]}, "notes_on_the_results": {"doubts": ["For 1 of the structures r²SCAN's search found a state with moments on most atoms of an element, of up to 0.4 μB, and up to 0.6 meV an atom lower. The host isn't a magnet, so that was taken as the functional's error, and the state without spin is given."]}, "run_times": ["r²SCAN relaxation of the perfect crystal, in the DFT code (2 atoms): 26 s on 8 vCPUs (AMD EPYC).", "a search of a boundary's structures on the learned potential PET-MAD (32 atoms): 47 s on 16 vCPUs (AMD EPYC).", "r²SCAN relaxation of a fault, with single points of it and of the perfect crystal, in the DFT code (32 atoms): 1,202 s on 16 vCPUs (AMD EPYC).", "r²SCAN relaxation of a fault under its strain or carriers, with single points of it and of the perfect crystal, in the DFT code (32 atoms): 1,107 s on 16 vCPUs (AMD EPYC).", "PBEsol search for the perfect crystal's volume, in the DFT code (2 atoms): 9 s on 8 vCPUs (AMD EPYC).", "PBEsol single points on r²SCAN's structures, in the DFT code (32 atoms): 216 s on 16 vCPUs (Intel Xeon).", "RPBE search for the perfect crystal's volume, in the DFT code (2 atoms): 12 s on 8 vCPUs (AMD EPYC).", "RPBE single points on r²SCAN's structures, in the DFT code (32 atoms): 101 s on 16 vCPUs (Intel Xeon).", "LDA search for the perfect crystal's volume, in the DFT code (2 atoms): 6 s on 8 vCPUs (AMD EPYC).", "LDA single points on r²SCAN's structures, in the DFT code (32 atoms): 109 s on 16 vCPUs (Intel Xeon)."]}